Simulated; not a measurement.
{"formula": "Ir4ZnAl3", "space_group": "R-3m", "property": "plasma frequency and Fermi velocity", "method": {"name": "r²SCAN", "program": "The DFT code and BoltzTraP2 26.3.1", "known_error": "In our tests on 28 metals, its plasma frequencies missed the measured ones by 13% in the median and were mostly too high, most of all in the magnets Fe and FeSn, at 1.7 and 2.6 times the measured."}, "notes": ["BoltzTraP2 interpolated the bands from 213 irreducible k-points. The sums over the Fermi surface are at 300 K, without spin–orbit coupling. The plasma frequency is Drude's, unscreened. All electrons are taken to have one mean free path λ, which isn't calculated. Correlations that make electrons heavier are left out."], "structure": {"cell": {"a": 4.231, "c": 20.747}, "sites": [["Ir", "6c", 0, 0, 0.1265], ["Ir", "6c", 0, 0, 0.3766], ["Zn", "3a", 0, 0, 0], ["Al", "3b", 0, 0, 0.5], ["Al", "6c", 0, 0, 0.2512]], "relaxed_in": "r²SCAN", "starting_structure": "a guess, made by putting other elements into another crystal's structure, and relaxing or resizing it with learned potentials"}, "values": {"plasma_frequency_eV": 5.64, "rms_fermi_velocity_1e5_m_per_s": 10.9, "resistivity_times_mean_free_path_1e-16_ohm_m2": 17.3, "lowest_plasma_frequency_eV": 5.25, "highest_plasma_frequency_eV": 5.82, "resistivity_times_mean_free_path_along_best_axis_1e-16_ohm_m2": 16.2, "resistivity_times_mean_free_path_along_worst_axis_1e-16_ohm_m2": 20.0}, "ground_state": {"method": "r²SCAN", "program": "dft", "energy_above_hull_meV_per_atom": 0, "magnetic_order": "none"}, "notes_on_the_results": {"notes": ["The plasma frequency is 5.82 eV in the ab plane and 5.25 along c, with a root mean square of 5.64. On their own k-mesh, these sums have 0.14 states per eV and atom at the Fermi level.", "The resistivity times λ is 16.2 × 10⁻¹⁶ Ω m² in the ab plane and 20.0 along c, with a harmonic mean of 17.3."]}, "run_times": {"this_property": ["r²SCAN single point with band energies (8 atoms, 500 k-points, bands at 98 k-points): 13 s on 4 vCPUs (AMD EPYC).", "r²SCAN single point with band energies, 2 runs (8 atoms, 500 k-points): 6 s (bands at 213 k-points) and 10 s (bands at 320 k-points) on 16 vCPUs (AMD EPYC).", "BoltzTraP2, band interpolation and Boltzmann transport, 2 runs (8 atoms, 3 bands): 8 s (98 irreducible k-points) and 8 s (213 irreducible k-points) on 4 vCPUs (AMD EPYC).", "Together these used 6.2 vCPU-minutes."]}}